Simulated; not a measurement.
{"title": "Diffusion of Ta through C49 TiSi₂, as an interstitial", "series": ["Guests in C49 TiSi₂, between the sites", "Ta in silicides, between the sites"], "method": "Plane-wave PAW DFT in our DFT code, in a neutral periodic cell of the ideal crystal, of fixed size, at 0 K, with no zero-point energy or spin–orbit coupling. The learned potential PET-OMat-S 1.0 proposed starting structures, and gives none of the values. r²SCAN relaxed them with quicker settings: a 2×2×2 k-mesh, a smearing of 0.2 eV, coarser grids, larger cores for a host's late metals, and plane waves that fade out around 390 eV. r²SCAN's energies are single points at those structures, on a 5×5×5 mesh (interpolated from a coarser one) with that cutoff at 390 eV and a search for lower electronic and magnetic states, and are extrapolated from a smearing of 0.1 eV to none. PBEsol, RPBE and optB86b-vdW gave single points on the coarse mesh, with spin only where r²SCAN has moments and with those structures stretched to each one's own lattice, and take r²SCAN's correction for the mesh. Tantalum has 13 valence electrons.", "search": "The potential found 27 forms and tried 102 paths between them. r²SCAN then made 32 relaxations, screened the saddles that could matter by single points, and made 22 climbing-image elastic bands, from bent starts. No saddle's vibrations were calculated. The search lets the guest push out a host atom that stays near, but adds no other defect to the ideal crystal. This is diffusion through the perfect lattice, while in a real film grain boundaries are often much faster.", "definitions": "The migration barrier is the highest saddle of the lowest path found on which the guest can travel without end, over the defect's lowest form. The highest saddle over the guest's own element is the solution energy plus the barrier. The guest comes from body-centred cubic Ta. A relaxation volume is by how much the defect would swell the crystal at a fixed shape (which the bulk modulus also assumes), and directions are on the conventional cell's three axes.", "known_errors": "Interstitials' barriers in compounds haven't been checked against measurements. In tests, a final mesh 1.6 times as dense moved 9 barriers by 0.01 eV on average (0.4% of their size, and 0.03 eV at most), and 21 vacancies' formation energies by 0.03 eV on average (1.4% of their size, and 0.13 eV at most). Cells of twice the size moved 14 barriers by 0.09 eV on average (3.0% of their size, and 0.39 eV at most), and 12 vacancies' formation energies by 0.07 eV on average (2.3% of their size, and 0.29 eV at most). VASP in our DFT code's place moved 7 barriers by 0.01 eV on average (0.3% of their size, and 0.02 eV at most), and 4 vacancies' formation energies by 0.01 eV on average (0.3% of their size, and 0.02 eV at most). The search can miss a lower path or form. Of 53 routes that a test searched again, twice as hard and with other potentials, 4 ended with a saddle or a resting form over 0.1 eV lower, and 2 with one that much higher, by up to 23% of the barrier. ", "host": {"name": "C49 TiSi₂", "structure": "ZrSi₂ type (C49)", "space_group": "Cmcm (63)", "r²SCAN lattice constants, Å": [3.527, 13.514, 3.565], "r²SCAN bulk modulus, GPa": 139, "supercell": "120 sites, at least 13.2 Å from their images", "formation energy, eV per atom": {"r²SCAN": -0.55, "PBEsol": -0.67, "RPBE": -0.52, "optB86b-vdW": -0.57}, "r²SCAN mean Bader charges, e": {"Ti": 1.25, "Si": -0.62}, "r²SCAN chemical potentials, in eV from the pure elements'": {"Ti-rich (where Si vacancies cost nothing)": {"Ti": -0.25, "Si": -0.71}, "Si-rich": {"Ti": -1.66, "Si": 0.0}}}, "values": {"migration barrier, eV": {"r²SCAN": 1.9, "PBEsol": 1.92, "RPBE": 1.91, "optB86b-vdW": 2.0}, "solution energy, eV": {"r²SCAN": 4.71, "PBEsol": 4.83, "RPBE": 4.34, "optB86b-vdW": 4.51}, "highest saddle over the guest's own element, eV": {"r²SCAN": 6.61, "PBEsol": 6.75, "RPBE": 6.24, "optB86b-vdW": 6.51}, "directions": "That barrier is for travel within the (0 1 0) plane or any equivalent.", "migration barrier in all three dimensions, eV": {"r²SCAN": 3.29, "PBEsol": 3.23, "RPBE": 3.04, "optB86b-vdW": 3.23}, "with the guest never resting on a host atom's site": {"lowest such form over the lowest of all, eV": {"r²SCAN": 0.7, "PBEsol": 0.84, "RPBE": 0.64, "optB86b-vdW": 0.73}, "migration barrier from that form, eV": {"r²SCAN": 1.2, "PBEsol": 1.08, "RPBE": 1.3, "optB86b-vdW": 1.32}}, "agreement": "r²SCAN, PBEsol, RPBE and optB86b-vdW put the migration barrier from 1.90 to 2.00 eV, a spread of 5% of r²SCAN's value."}, "rates": {"about": "Each is log₁₀ of a rate in s⁻¹, as ν exp(−E/kT) with that functional's energy. ν is 2 THz, the frequency in a sine-shaped well of the limiting hop's r²SCAN height, length and mass. That leaves out the entropy and the number of equivalent hops, which can add two or more decades, and an error of 0.1 eV is 0.75 decades at 400 °C.", "one interstitial's passages over the highest saddle": {"100 °C": {"r²SCAN": -13.4, "PBEsol": -13.7, "RPBE": -13.4, "optB86b-vdW": -14.7}, "400 °C": {"r²SCAN": -1.9, "PBEsol": -2.1, "RPBE": -2.0, "optB86b-vdW": -2.7}, "800 °C": {"r²SCAN": 3.4, "PBEsol": 3.3, "RPBE": 3.3, "optB86b-vdW": 2.9}}}, "the lowest form, in r²SCAN": {"form": "The guest is on a site of Ti, 0.04 Å from its centre. An atom of Ti (2.8 Å from the guest) lies off the sites, 2.26 Å from an atom of Si.", "guest's nearest atoms' distances, Å": {"Si": [2.57, 2.6, 2.61, 2.7, 2.7, 2.75, 2.77, 2.79, 2.84, 3.01], "Ti": [2.82]}, "guest's Bader charge, e": 1.0, "guest's Bader volume, Å³": 14.3, "guest's moment, μB": 0.0, "relaxation volume, Å³": 32.5, "atoms around the guest (x y z from it, Å)": "Si 1.76 -0.65 -1.77; Si -1.80 -0.69 -1.75; Si 1.76 -0.65 1.81; Si 1.82 2.00 -0.03; Si 0.03 1.99 -1.83; Si -1.79 -1.06 1.80; Si 0.32 2.06 1.82; Si -1.79 2.12 -0.28; Ti -1.78 1.23 1.80; Si 1.75 -2.23 0.03; Si -1.79 -2.42 -0.04; Ti -0.01 -2.84 -1.77; Ti 0.00 -2.89 1.80"}, "the highest saddle, in r²SCAN": {"on a hop in which": "the guest moves 2.03 Å, an atom of Si moves 1.48 Å and an atom of Si moves 1.48 Å", "guest's nearest atoms' distances, Å": {"Si": [2.46, 2.46, 2.74, 2.74, 2.76, 2.76, 2.87, 2.87], "Ti": [2.61, 2.61]}, "guest's moment, μB": 0.0, "relaxation volume, Å³": 28.3, "atoms around the guest (x y z from it, Å)": "Si 2.18 0.66 -0.94; Si -2.18 -0.66 0.94; Ti 1.02 2.20 0.97; Ti -1.02 -2.20 -0.97; Si -0.75 -0.05 -2.64; Si 0.75 0.05 2.64; Si 0.84 -2.49 0.85; Si -0.84 2.49 -0.85; Si 2.63 -0.07 1.15; Si -2.63 0.07 -1.15; Ti 2.65 -1.93 -0.89; Ti -2.65 1.93 0.89; Ti 0.92 1.99 -2.68; Ti -0.93 -1.99 2.68"}, "path": {"about": "Energies here are r²SCAN's with the quicker settings, over form A, which is the lowest with the final ones. These hops can be repeated without end, and each round advances the guest by 1.78 Å along [0 0 1] on average.", "forms": {"A": {"energy, eV": 0.0, "form": "The guest is on a site of Ti, 0.04 Å from its centre. An atom of Ti (2.8 Å from the guest) lies off the sites, 2.26 Å from an atom of Si."}, "B": {"energy, eV": 0.69, "form": "The guest lies off the sites, 1.87 Å from the nearest."}, "C": {"energy, eV": 1.22, "form": "The guest lies off the sites, 1.15 Å from the nearest. Empty or shared site: Si (1.1 Å from the guest). An atom of Si (2.5 Å from the guest) lies off the sites, 2.26 Å from an atom of Si."}}, "hops": [{"from": "B", "to": "C", "in which": "an atom of Si moves 1.26 Å", "top, eV": 1.23}, {"from": "C", "to": "C", "in which": "the guest moves 2.03 Å, an atom of Si moves 1.48 Å and an atom of Si moves 1.48 Å", "top, eV": 1.91}, {"from": "C", "to": "B", "in which": "an atom of Si moves 1.26 Å", "top, eV": 1.23}]}, "run_times": ["r²SCAN relaxation of the perfect supercell, in our DFT code (120 atoms): 64 s on 16 vCPUs (AMD EPYC).", "r²SCAN single points at the full cutoff, on the fine mesh with a search for lower electronic states, and on the coarse mesh, in our DFT code, 6 runs (120 to 121 atoms): 27 to 33 s each on one H100.", "single points in PBEsol, RPBE, optB86b-vdW, in our DFT code, 2 runs (120 to 121 atoms): 12 to 33 s each on one H100.", "relaxations of a reference crystal or molecule in each functional, in our DFT code, 8 runs (1 to 8 atoms): 5 to 69 s each on 8 vCPUs (AMD EPYC).", "a search for forms and paths with the learned potential PET-OMat-S 1.0, which only proposes structures, 2 runs (121 atoms): 1,878 to 2,082 s each on 8 vCPUs (AMD EPYC).", "a stretch of the search for the lowest path, which is many r²SCAN relaxations and elastic bands, in our DFT code (121 atoms): 704 s on one H100."]}